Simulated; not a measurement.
{"property": "binding of a point defect to a dislocation", "host": "Au", "host_structure": "fcc", "dislocation": "1/2⟨110⟩ 60° dislocation", "burgers_vector": "1/2⟨110⟩, 2.89 Å long", "line": "⟨110⟩", "glide_plane": "{111}", "defect": "Mg in place of Au", "series": ["Substitutes for Au, and its vacancy, at the 1/2⟨110⟩ 60° dislocation in Au, by defect", "Mg in place of Au at the dislocations of Au, by dislocation", "Substitutional Mg at the 1/2⟨110⟩ 60° dislocation in fcc elements, by host"], "definition": "The defect's energy in the perfect crystal less that at its best place found at the core, each over the same cell without it, so that a positive value means attraction. The defect is defined by the atoms added and removed, and may take any shape.", "cell": "A periodic cell of 630 atoms, 8.7 Å long along the line, has two straight dislocations of opposite sign. Each lies 22 Å from the nearest other, and the cell was strained to cancel its mean normal stresses across the line, which leaves shear stresses of up to 0.6 GPa. Like dislocations repeat every 44 Å on a glide plane, which makes a split or spread core narrower than a lone one. One dislocation takes the defect.", "method": "Plane-wave PAW DFT in our DFT code, at 0 K, with no vibrations or spin–orbit coupling. Every run has a cutoff of 330 eV (the middle of its fade, and below the program's default for many elements), with our DFT code's larger frozen core for Au, and Gaussian smearing of 0.25 eV. PBEsol relaxed the structures, at its own lattice. The values in r²SCAN and RPBE are single points on those, scaled to each one's own volume. Each supercell's energy follows our DFT code's search for lower electronic states, magnetic ones included. The reference is a perfect supercell of 243 atoms with the same length along the line. Forces are under 0.02 eV/Å, with the atoms over 12 Å across the line from the defect held, on a 1×1×2 k-mesh that is shifted by a quarter step. Half-shifted meshes of 2×2×7 and 3×3×7 in the two cells, run from the same moments with no new search, change PBEsol's binding by -0.05 eV, which is added to each method's value. They also decide between places within 0.08 eV.", "search": "At the core the learned potential PET-MAD made 41 relaxations, from unlike sites and from random leaps. DFT relaxed 6 structures: the lowest of those and some sites picked for their strain or bonding. The perfect crystal was searched likewise, with 1 in DFT.", "known_errors": "This kind of calculation narrowly missed its check against measurements. r²SCAN gave 9 of 13 bindings within a factor of 1.5 (median error 18%), while H in Al, N in Fe, O in Ta and Ag in Al were 36 to 70% too weak. Differences between like cases had 13 of 16 signs right, but a median error of 53%, where 50% was allowed. That covers only the hosts Al, Fe, Ni, Cu, Ag, Ta and W. In a test with embedded-atom potentials, this cell bound a vacancy 15% more strongly in Al and 26% more strongly in Cu than a cell over twice as wide. In 5 DFT repeats, a line at least half as long again changed the binding by 0.015 eV (3%) on average. In 11 random cases, a search twice as wide and from another seed changed none by over 0.03 eV (3%). On nine bindings in Al, Cu, Mo and W, eight of them in smaller cells, r²SCAN in VASP differed by 0.012 eV (2%) on average, and by at most 0.035 eV (9%). On 27 in Al, Nb and Ta it differed by 0.029 eV (4%) on average, and most for Fe, whose moments differed too: by 0.12 eV (14%) in Ta, and by 0.23 eV in Nb, where our DFT code found no binding. In 58 tests of r²SCAN, PBEsol and RPBE on small cells, these settings gave forces within 0.5% of those at 600 eV with the default cores.", "binding_energy_eV": {"PBEsol": 0.04, "r²SCAN": 0.01, "RPBE": 0.01}, "agreement": "At least one is within 0.03 eV of zero, so the sign is unsure. They span 0.03 eV, or 150% of their mean size.", "by_place": {"about": "PBEsol's binding at each unlike place that it relaxed, on the relaxations' mesh, plus the finer meshes' change of the best place's binding. So the other rows can be 0.1 eV off.", "columns": ["x from the core's middle (Å)", "y", "the clean site's volume (% over the crystal's)", "nearest atoms", "binding (eV)"], "rows": [[2.0, 2.1, 3.0, "12 Au at 2.80–3.01 Å", 0.04], [-0.6, 2.1, 3.7, "12 Au at 2.79–3.02 Å", 0.04], [-3.2, 2.1, 4.7, "12 Au at 2.78–3.17 Å", 0.02], [-15.5, 0.1, -0.1, "12 Au at 2.83–2.93 Å", -0.02, "between the dislocations"], [-3.5, -0.3, -1.3, "12 Au at 2.73–3.37 Å", -0.08], [-5.8, -0.3, -1.2, "11 Au at 2.74–2.93 Å", -0.09]]}, "structures_in_PBEsol": {"about": "Of the main states. Atoms are given in Å from the guest, with z along the line, and at the core y normal to {111}. The crystal's nearest neighbours are 2.89 Å apart. A Löwdin charge depends on its basis, and suits only a comparison of the two places.", "clean_core": {"atoms_unlike_the_crystal's_by_common_neighbour_analysis_in_2.89_ang_of_line": {"hcp": 7, "other": 5}}, "at_the_core": {"ang_from_the_core's_middle": 2.9, "side": "away from the extra half-plane (stretched)", "clean_site's_Voronoi_volume_percent_over_the_crystal's": 3.0, "nearest_atoms": "12 Au at 2.80–3.01 Å", "ang_off_its_site": 0.03, "host_atoms_that_moved_over_0.3_bonds": 0, "Lowdin_charge_e": 1.04, "moment_added_to_the_cell_muB": 0.0, "atoms": ["Mg 0.00 0.00 0.00", "Au -0.71 -2.34 1.35", "Au -0.94 2.27 -1.36", "Au 1.63 2.32 0.15", "Au -0.02 0.02 2.86", "Au 1.69 -2.31 -0.17", "Au 0.00 0.03 -2.88", "Au -0.71 -2.35 -1.53", "Au -0.95 2.28 1.50", "Au 2.60 0.07 -1.36", "Au -2.62 -0.02 1.42", "Au -2.61 -0.02 -1.46", "Au 2.60 0.06 1.52", "Au -3.10 -2.43 -0.05", "Au 1.65 2.34 -2.73", "Au 1.69 -2.33 2.72", "Au 1.65 2.33 3.04", "Au 1.69 -2.33 -3.05", "Au -3.55 2.26 0.05"]}, "in_the_perfect_crystal": {"nearest_atoms": "12 Au at 2.86–2.87 Å", "ang_off_its_site": 0.0, "host_atoms_that_moved_over_0.3_bonds": 0, "Lowdin_charge_e": 1.04, "moment_added_to_the_cell_muB": 0.0, "atoms": ["Mg 0.00 0.00 0.00", "Au 0.00 0.00 2.86", "Au 0.00 0.00 -2.86", "Au 1.65 2.34 0.00", "Au -1.65 -2.34 0.00", "Au 0.83 -2.34 -1.43", "Au -0.83 2.34 1.43", "Au -0.83 2.34 -1.44", "Au 0.83 -2.34 1.44", "Au -2.49 0.00 1.44", "Au 2.49 0.00 -1.44", "Au -2.49 0.00 -1.43", "Au 2.49 0.00 1.43", "Au -1.66 -2.35 -2.89", "Au 1.66 2.35 2.89", "Au -1.66 -2.35 2.89", "Au 1.67 2.35 -2.89", "Au -3.33 2.36 0.00", "Au 3.33 -2.36 0.00"]}}, "run_times": ["PBEsol relaxation of the host alone in the dipole's cell, with a search for lower electronic states, in our DFT code (630 atoms): 240 s on one H200.", "a search of a defect's sites and shapes, with the learned potential PET-MAD, 2 runs (243 to 630 atoms): 121 to 174 s each on 16 vCPUs (AMD EPYC).", "PBEsol relaxation of the defect in the dipole's cell, with a search for lower electronic states, in our DFT code, 6 runs (630 atoms): 167 to 193 s each on one H100.", "PBEsol single point of the host alone in the dipole's cell, on a finer mesh, in our DFT code (630 atoms): 78 s on one H200.", "PBEsol single point of the defect in the dipole's cell, on a finer mesh, in our DFT code, 3 runs (630 atoms): 163 to 193 s each on one H100.", "r²SCAN single point of the defect in the dipole's cell, with a search for lower electronic states, in our DFT code (630 atoms): 255 s on one H100.", "r²SCAN single point of the host alone in the dipole's cell, with a search for lower electronic states, in our DFT code (630 atoms): 214 s on one H100.", "RPBE single point of the defect in the dipole's cell, with a search for lower electronic states, in our DFT code (630 atoms): 154 s on one H100.", "RPBE single point of the host alone in the dipole's cell, with a search for lower electronic states, in our DFT code (630 atoms): 135 s on one H100.", "PBEsol relaxation of the host alone in the perfect supercell, with a search for lower electronic states, in our DFT code (243 atoms): 644 s on 16 vCPUs (AMD EPYC).", "PBEsol relaxation of the defect in the perfect supercell, with a search for lower electronic states, in our DFT code (243 atoms): 27 s on one H100.", "PBEsol single point of the host alone in the perfect supercell, on a finer mesh, in our DFT code (243 atoms): 26 s on one H100.", "PBEsol single point of the defect in the perfect supercell, on a finer mesh, in our DFT code (243 atoms): 29 s on one H100.", "r²SCAN single point of the defect in the perfect supercell, with a search for lower electronic states, in our DFT code (243 atoms): 35 s on one H100.", "r²SCAN single point of the host alone in the perfect supercell, with a search for lower electronic states, in our DFT code (243 atoms): 846 s on 16 vCPUs (AMD EPYC).", "RPBE single point of the defect in the perfect supercell, with a search for lower electronic states, in our DFT code (243 atoms): 23 s on one H100.", "RPBE single point of the host alone in the perfect supercell, with a search for lower electronic states, in our DFT code (243 atoms): 603 s on 16 vCPUs (AMD EPYC)."]}